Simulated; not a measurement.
{"subject": "Diffusion of Mg along the Σ3 (112)[1-10] symmetric tilt boundary of Al (fcc)", "series": ["Solutes and the host's own atoms diffusing along the Σ3 (112)[1-10] symmetric tilt boundary of Al (fcc), in which the moving element changes", "Diffusion of Mg along grain boundaries of Al (fcc), in which the boundary changes", "Diffusion of Mg along the Σ3 (112)[1-10] symmetric tilt boundary of metals, in which the host changes"], "method": "Plane-wave PAW r²SCAN, at a cutoff of 300 eV, with no spin–orbit coupling, zero-point energy, tunnelling or entropy. The periodic cell has 128 sites and one defect, 8.9 Å from its images. Its size is fixed, as are the atoms at its second boundary, 13.4 Å away. The perfect crystal's cell has 108 sites, and meshes that are about as dense. A learned potential proposed the defect's forms and the hops between them, some of several atoms at once, within about 4.5 Å of the boundary. An optimiser of ours then relaxed on r²SCAN's forces the forms that might be lowest, and the forms and saddles of the lowest routes, aiming at 0.03 eV/Å, on 4 k-points and with a Gaussian smearing of 0.25 eV. Those runs had no spin. It passed by those of the host's hops that the potential, corrected by the case's DFT results, put about 0.3 eV or more under their route's top. Hops in which atoms pass from site to site in a ring round the cell were left out. Each relaxed hop was traced from end to end, in steps that move no atom by more than about 1 Å, so a short one may have no points but its ends and its top. No frequencies were calculated. Each energy is a single point on 26 k-points, with a search for lower electronic states, extrapolated from a smearing of 0.15 eV. There the program solves a few k-points and interpolates to the rest, and the search's trials take a coarser mesh. The other methods are such single points on r²SCAN's deciding structures, on 26 k-points, scaled to their own volume of Al: PBEsol (300 eV, lengths × 1.0048) and RPBE (300 eV, lengths × 1.0177). Lengths, charges and moments are r²SCAN's. A route is a chain of hops that carries Mg on without end, at least partly along the named direction, and its migration barrier is its highest point over that defect's lowest form. A guest and its vacancy or extra atom travel together, within about half the cell's width, so routes on which they part are left out. Each activation energy counts from the lowest state in its own cell, so where the boundary binds the mover it can have a higher one than the crystal and still carry more. An activation energy adds the cost of forming that defect from the lowest state of Mg in the same cell, with the host's atoms taken from or given to the perfect crystal.", "known_errors": "In random cases without a gap, a second search, twice as hard and on another potential, changed the easiest direction's value by 0.03 eV on average (2% of the mean value), and by over 0.1 eV in 4 of 32, and the other direction's by 0.02 eV on average (1% of the mean value), and by over 0.1 eV in 3 of 32. In tests, mostly of metals' grain boundaries, a new search in a cell of about twice the area changed the easiest direction's value by 0.15 eV on average (8% of the mean value), and by over 0.1 eV in 7 of 12, and the other direction's by 0.13 eV on average (6% of the mean value), and by over 0.1 eV in 3 of 11. One ordered boundary or interface at 0 K isn't a real one, which is more disordered and has many routes.", "lab_check": "This sort missed its lab check, of activation energies in metals. Differences between guests in one metal were off by 0.41 eV, or 148% of their measured size. Differences between metals' self-diffusion were off by 0.50 eV, or 54% of their measured size. Most guests' measurements are of the triple product, which includes segregation, and were compared with the route's top over the guest in the perfect crystal. The median of three of our higher-energy boundaries stood for a polycrystal. Each was taken in its easiest direction, though a real polycrystal needs the harder ones too.", "clean_boundary": {"method": "r²SCAN", "crystal": "fcc", "sigma": 3, "disorientation_deg": 60.0, "energy_J_m2": 0.508, "excess_volume_A": 0.34, "work_of_separation_J_m2": 1.65, "roomiest_hole_radius_A": 2.2, "roomiest_hole_radius_in_the_bulk_A": 2.0, "repeat_in_coincidence_cells": 1, "found_by": "A search of 2,424 trials on interatomic potentials, ranked by the learned PET-MAD, varied the grains' slide, the boundary's number of atoms and its repeat, at the crystal's composition. r²SCAN relaxed the lowest candidates, and this is the lowest of those that ended soundly, or the simplest that ties with it."}, "doubts": ["Some of these results are doubtful; see the notes after them."], "in_the_perfect_crystal": [{"defect": "Mg on a site", "searched": {"PET-MAD": {"starts": 5, "forms": 1}, "r²SCAN": {"forms": 1}}, "forms": [{"form": "A", "Mg": {"neighbours_A": {"Al": [2.85, 2.85, 2.85, 2.85, 2.85, 2.86, 2.86, 2.86, 2.86, 2.86, 2.86, 2.86]}, "next_atom_beyond_those_A": 3.99, "Voronoi_volume_A3": 16.5, "from_the_nearest_Al_site_A": 0.0}, "over_the_lowest_form_eV": {"r²SCAN": 0.0}}], "lowest_form_over_the_lowest_state_of_Mg_here_eV": {"r²SCAN": 0.0, "PBEsol": 0.0, "RPBE": 0.0}}, {"defect": "Mg in place of Al, with one Al vacancy", "searched": {"PET-MAD": {"starts": 20, "forms": 7, "paths": 21}, "r²SCAN": {"forms": 7, "paths": 2, "further_tops_looked_at": 7}}, "forms": [{"form": "A", "Mg": {"neighbours_A": {"Al": [2.85, 2.85, 2.85, 2.85, 2.86, 2.86, 2.86, 2.86, 2.86, 2.86, 2.87, 2.89]}, "next_atom_beyond_those_A": 3.98, "Voronoi_volume_A3": 16.5, "from_the_nearest_Al_site_A": 0.02}, "emptiest_Al_site_before_it_was_emptied": {"neighbours_A": {"Al": [2.82, 2.82, 2.82, 2.82, 2.82, 2.82, 2.82, 2.82, 2.82, 2.82, 2.82, 2.82]}, "next_atom_beyond_those_A": 3.99, "Voronoi_volume_A3": 15.9}, "nearest_atom_to_that_site_now_A": 2.74, "Mg_to_that_A": 5.63, "over_the_lowest_form_eV": {"r²SCAN": 0.0}}, {"form": "B", "Mg": {"neighbours_A": {"Al": [2.85, 2.85, 2.85, 2.85, 2.85, 2.86, 2.86, 2.86, 2.86, 2.86, 2.86, 2.86]}, "next_atom_beyond_those_A": 3.98, "Voronoi_volume_A3": 16.5, "from_the_nearest_Al_site_A": 0.01}, "emptiest_Al_site_before_it_was_emptied": {"neighbours_A": {"Al": [2.82, 2.82, 2.82, 2.82, 2.82, 2.82, 2.82, 2.82, 2.82, 2.82, 2.82, 2.82]}, "next_atom_beyond_those_A": 3.99, "Voronoi_volume_A3": 15.9}, "nearest_atom_to_that_site_now_A": 2.78, "Mg_to_that_A": 3.99, "over_the_lowest_form_eV": {"r²SCAN": 0.01}}, {"form": "C", "Mg": {"neighbours_A": {"Al": [2.81, 2.81, 2.82, 2.82, 2.84, 2.85, 2.9, 2.9, 2.9, 2.91, 2.94]}, "next_atom_beyond_those_A": 3.84, "Voronoi_volume_A3": 18.0, "from_the_nearest_Al_site_A": 0.12}, "emptiest_Al_site_before_it_was_emptied": {"neighbours_A": {"Al": [2.82, 2.82, 2.82, 2.82, 2.82, 2.82, 2.82, 2.82, 2.82, 2.82, 2.82, 2.82]}, "next_atom_beyond_those_A": 3.99, "Voronoi_volume_A3": 15.9}, "nearest_atom_to_that_site_now_A": 2.7, "Mg_to_that_A": 2.7, "over_the_lowest_form_eV": {"r²SCAN": 0.02}}, {"form": "D", "Mg": {"neighbours_A": {"Al": [2.85, 2.85, 2.85, 2.86, 2.86, 2.86, 2.86, 2.86, 2.86, 2.86, 2.86, 2.86]}, "next_atom_beyond_those_A": 3.99, "Voronoi_volume_A3": 16.5, "from_the_nearest_Al_site_A": 0.0}, "emptiest_Al_site_before_it_was_emptied": {"neighbours_A": {"Al": [2.82, 2.82, 2.82, 2.82, 2.82, 2.82, 2.82, 2.82, 2.82, 2.82, 2.82, 2.82]}, "next_atom_beyond_those_A": 3.99, "Voronoi_volume_A3": 15.9}, "nearest_atom_to_that_site_now_A": 2.78, "Mg_to_that_A": 6.31, "over_the_lowest_form_eV": {"r²SCAN": 0.04}}], "lowest_form_over_the_lowest_state_of_Mg_here_eV": {"r²SCAN": 0.72, "PBEsol": 0.75, "RPBE": 0.63}, "main_hops": [{"hop": 1, "between_forms": ["C", "C"], "atoms_that_move_A": [["Mg", 2.58]], "Mg_at_the_top": {"neighbours_A": {"Al": [2.65, 2.66, 2.66, 2.66, 3.09, 3.09, 3.09, 3.09]}, "next_atom_beyond_those_A": 3.68, "Voronoi_volume_A3": 20.6}, "top_over_its_two_ends_eV": {"r²SCAN": [0.61, 0.61]}, "top_over_the_lowest_form_eV": {"r²SCAN": 0.63}}, {"hop": 2, "between_forms": ["C", "B"], "atoms_that_move_A": [["Al", 2.71]], "Al_at_the_top": {"neighbours_A": {"Al": [2.58, 2.58, 2.6, 2.6, 3.02, 3.05, 3.1], "Mg": [3.04]}, "next_atom_beyond_those_A": 3.67, "Voronoi_volume_A3": 20.0}, "top_over_its_two_ends_eV": {"r²SCAN": [0.7, 0.71]}, "top_over_the_lowest_form_eV": {"r²SCAN": 0.72}}], "lowest_route_in_any_direction": {"hops_in_a_repeat": 7, "repeat_A": 2.83, "highest_hop": 2, "migration_barrier_eV": {"r²SCAN": 0.72, "PBEsol": 0.58, "RPBE": 0.55}}}, {"defect": "Mg as an interstitial, or on a site beside an interstitial Al atom", "not_calculated": "The learned potential put this defect's forms, and any routes that it found, over 1 eV above another's."}], "at_the_boundary": [{"defect": "Mg on a site", "searched": {"PET-MAD": {"starts": 26, "forms": 9}, "r²SCAN": {"forms": 4}}, "forms": [{"form": "A", "Mg": {"height_A": 1.9, "neighbours_A": {"Al": [2.84, 2.84, 2.84, 2.89, 2.89, 2.9, 2.9, 3.01, 3.17, 3.17, 3.21, 3.4, 3.4]}, "next_atom_beyond_those_A": 3.83, "Voronoi_volume_A3": 19.0, "from_the_nearest_Al_site_A": 0.3}, "over_the_lowest_form_eV": {"r²SCAN": 0.0}}, {"form": "B", "Mg": {"height_A": 0.94, "neighbours_A": {"Al": [2.83, 2.84, 2.86, 2.86, 2.87, 2.87, 2.95, 2.95, 3.02, 3.05, 3.06, 3.42, 3.44]}, "next_atom_beyond_those_A": 3.91, "Voronoi_volume_A3": 18.2, "from_the_nearest_Al_site_A": 0.23}, "over_the_lowest_form_eV": {"r²SCAN": 0.02}}], "lowest_form_over_the_lowest_state_of_Mg_here_eV": {"r²SCAN": 0.0, "PBEsol": 0.0, "RPBE": 0.0}}, {"defect": "Mg in place of Al, with one Al vacancy", "searched": {"PET-MAD": {"starts": 210, "forms": 177, "paths": 592}, "r²SCAN": {"forms": 35, "paths": 31, "further_tops_looked_at": 9}}, "forms": [{"form": "A", "Mg": {"height_A": 1.49, "neighbours_A": {"Al": [2.88, 2.89, 2.93, 2.98, 2.99, 3.04, 3.04, 3.05, 3.05]}, "next_atom_beyond_those_A": 3.47, "Voronoi_volume_A3": 21.7, "from_the_nearest_Al_site_A": 0.8, "Bader_charge_e": 1.51}, "emptiest_Al_site_before_it_was_emptied": {"height_A": 0.65, "neighbours_A": {"Al": [2.79, 2.81, 2.81, 2.82, 2.82, 2.82, 2.82, 2.85, 2.86, 2.86, 3.14]}, "next_atom_beyond_those_A": 3.97, "Voronoi_volume_A3": 17.3}, "nearest_atom_to_that_site_now_A": 2.19, "Mg_to_that_A": 2.19, "over_the_lowest_form_eV": {"r²SCAN": 0.0}}, {"form": "B", "Mg": {"height_A": 1.9, "neighbours_A": {"Al": [2.8, 2.83, 2.9, 2.93, 2.94, 2.96, 3.01, 3.09, 3.1, 3.19, 3.29, 3.41]}, "next_atom_beyond_those_A": 3.82, "Voronoi_volume_A3": 20.2, "from_the_nearest_Al_site_A": 0.32}, "emptiest_Al_site_before_it_was_emptied": {"height_A": 1.68, "neighbours_A": {"Al": [2.7, 2.7, 2.75, 2.75, 2.76, 2.77, 2.77, 2.81, 2.81, 2.82, 2.82]}, "next_atom_beyond_those_A": 3.82, "Voronoi_volume_A3": 15.6}, "nearest_atom_to_that_site_now_A": 2.53, "Mg_to_that_A": 2.63, "over_the_lowest_form_eV": {"r²SCAN": 0.03}}, {"form": "C", "Mg": {"height_A": 1.86, "neighbours_A": {"Al": [2.85, 2.86, 2.86, 2.88, 2.88, 2.92, 2.94, 2.99, 3.16, 3.18, 3.27, 3.28, 3.33]}, "next_atom_beyond_those_A": 3.79, "Voronoi_volume_A3": 19.0, "from_the_nearest_Al_site_A": 0.35}, "emptiest_Al_site_before_it_was_emptied": {"height_A": 1.68, "neighbours_A": {"Al": [2.7, 2.7, 2.75, 2.75, 2.76, 2.77, 2.77, 2.81, 2.81, 2.82, 2.82]}, "next_atom_beyond_those_A": 3.82, "Voronoi_volume_A3": 15.6}, "nearest_atom_to_that_site_now_A": 2.58, "Mg_to_that_A": 4.71, "over_the_lowest_form_eV": {"r²SCAN": 0.05}}, {"form": "D", "Mg": {"height_A": 1.92, "neighbours_A": {"Al": [2.83, 2.84, 2.87, 2.9, 2.95, 2.99, 3.0, 3.09, 3.2, 3.2, 3.36, 3.49]}, "next_atom_beyond_those_A": 3.71, "Voronoi_volume_A3": 21.2, "from_the_nearest_Al_site_A": 0.33}, "emptiest_Al_site_before_it_was_emptied": {"height_A": 2.2, "neighbours_A": {"Al": [2.77, 2.77, 2.82, 2.82, 2.82, 2.82, 2.85, 2.92, 2.92, 2.99, 3.14]}, "next_atom_beyond_those_A": 3.69, "Voronoi_volume_A3": 17.8}, "nearest_atom_to_that_site_now_A": 2.67, "Mg_to_that_A": 2.67, "over_the_lowest_form_eV": {"r²SCAN": 0.12}}, {"form": "E", "Mg": {"height_A": 1.21, "neighbours_A": {"Al": [2.81, 2.85, 2.85, 3.01, 3.02, 3.08, 3.08, 3.1, 3.11]}, "next_atom_beyond_those_A": 3.43, "Voronoi_volume_A3": 21.7, "from_the_nearest_Al_site_A": 1.14}, "emptiest_Al_site_before_it_was_emptied": {"height_A": 0.5, "neighbours_A": {"Al": [2.7, 2.7, 2.78, 2.79, 2.79, 2.8, 2.8, 2.82, 2.82, 3.14, 3.14]}, "next_atom_beyond_those_A": 3.92, "Voronoi_volume_A3": 17.1}, "nearest_atom_to_that_site_now_A": 1.71, "Mg_to_that_A": 1.71, "over_the_lowest_form_eV": {"r²SCAN": 0.18}}, {"form": "F", "Mg": {"height_A": 1.89, "neighbours_A": {"Al": [2.84, 2.85, 2.87, 2.88, 2.89, 2.91, 2.91, 2.97, 3.17, 3.17, 3.18, 3.36, 3.39]}, "next_atom_beyond_those_A": 3.81, "Voronoi_volume_A3": 19.0, "from_the_nearest_Al_site_A": 0.31}, "emptiest_Al_site_before_it_was_emptied": {"height_A": 0.65, "neighbours_A": {"Al": [2.79, 2.81, 2.81, 2.82, 2.82, 2.82, 2.82, 2.85, 2.86, 2.86, 3.14]}, "next_atom_beyond_those_A": 3.97, "Voronoi_volume_A3": 17.3}, "nearest_atom_to_that_site_now_A": 2.64, "Mg_to_that_A": 3.93, "over_the_lowest_form_eV": {"r²SCAN": 0.2}}, {"form": "G", "Mg": {"height_A": 0.45, "neighbours_A": {"Al": [2.74, 2.75, 2.84, 2.84, 2.86, 2.86, 2.86, 2.87, 2.89, 3.11, 3.18]}, "next_atom_beyond_those_A": 3.95, "Voronoi_volume_A3": 18.0, "from_the_nearest_Al_site_A": 0.06}, "emptiest_Al_site_before_it_was_emptied": {"height_A": 1.68, "neighbours_A": {"Al": [2.7, 2.7, 2.75, 2.75, 2.76, 2.77, 2.77, 2.81, 2.81, 2.82, 2.82]}, "next_atom_beyond_those_A": 3.82, "Voronoi_volume_A3": 15.6}, "nearest_atom_to_that_site_now_A": 2.58, "Mg_to_that_A": 4.82, "over_the_lowest_form_eV": {"r²SCAN": 0.36}}, {"form": "H", "Mg": {"height_A": 0.44, "neighbours_A": {"Al": [2.75, 2.75, 2.85, 2.85, 2.86, 2.86, 2.86, 2.86, 2.89, 3.08, 3.28]}, "next_atom_beyond_those_A": 3.98, "Voronoi_volume_A3": 18.1, "from_the_nearest_Al_site_A": 0.1, "Bader_charge_e": 1.52}, "emptiest_Al_site_before_it_was_emptied": {"height_A": 0.65, "neighbours_A": {"Al": [2.79, 2.81, 2.81, 2.82, 2.82, 2.82, 2.82, 2.85, 2.86, 2.86, 3.14]}, "next_atom_beyond_those_A": 3.97, "Voronoi_volume_A3": 17.3}, "nearest_atom_to_that_site_now_A": 2.61, "Mg_to_that_A": 4.07, "over_the_lowest_form_eV": {"r²SCAN": 0.49}}, {"form": "I", "Mg": {"height_A": 0.37, "neighbours_A": {"Al": [2.79, 2.79, 2.83, 2.83, 2.87, 2.87, 2.91, 2.92, 2.93, 2.98, 3.34]}, "next_atom_beyond_those_A": 3.98, "Voronoi_volume_A3": 18.5, "from_the_nearest_Al_site_A": 0.4}, "emptiest_Al_site_before_it_was_emptied": {"height_A": 0.65, "neighbours_A": {"Al": [2.79, 2.81, 2.81, 2.82, 2.82, 2.82, 2.82, 2.85, 2.86, 2.86, 3.14]}, "next_atom_beyond_those_A": 3.97, "Voronoi_volume_A3": 17.3}, "nearest_atom_to_that_site_now_A": 2.48, "Mg_to_that_A": 3.46, "over_the_lowest_form_eV": {"r²SCAN": 0.5}}], "lowest_form_over_the_lowest_state_of_Mg_here_eV": {"r²SCAN": 0.5, "PBEsol": 0.54, "RPBE": 0.46}, "main_hops": [{"hop": 1, "between_forms": ["D", "F"], "atoms_that_move_A": [["Al", 2.82]], "Al_at_the_top": {"height_A": 1.02, "neighbours_A": {"Al": [2.72, 2.73, 2.74, 2.75, 2.91, 3.13, 3.17, 3.24], "Mg": [3.18]}, "next_atom_beyond_those_A": 3.51, "Voronoi_volume_A3": 21.5}, "top_over_its_two_ends_eV": {"r²SCAN": [0.26, 0.18]}, "top_over_the_lowest_form_eV": {"r²SCAN": 0.38}}, {"hop": 2, "between_forms": ["D", "D"], "atoms_that_move_A": [["Mg", 2.49]], "Mg_at_the_top": {"height_A": 1.7, "neighbours_A": {"Al": [2.69, 2.74, 2.98, 3.0, 3.0, 3.05, 3.11, 3.11]}, "next_atom_beyond_those_A": 3.61, "Voronoi_volume_A3": 23.3}, "top_over_its_two_ends_eV": {"r²SCAN": [0.27, 0.27]}, "top_over_the_lowest_form_eV": {"r²SCAN": 0.39}}, {"hop": 3, "between_forms": ["A", "F"], "atoms_that_move_A": [["Al", 2.72]], "Al_at_the_top": {"height_A": 0.32, "neighbours_A": {"Al": [2.59, 2.67, 2.68, 2.81, 2.84, 2.94, 3.21], "Mg": [2.95]}, "next_atom_beyond_those_A": 3.3, "Voronoi_volume_A3": 20.3}, "top_over_its_two_ends_eV": {"r²SCAN": [0.44, 0.24]}, "top_over_the_lowest_form_eV": {"r²SCAN": 0.44}}, {"hop": 4, "between_forms": ["one that isn't listed", "one that isn't listed"], "atoms_that_move_A": [["Al", 2.45]], "Al_at_the_top": {"height_A": 0.9, "neighbours_A": {"Al": [2.64, 2.73, 2.76, 2.79, 3.05, 3.05, 3.27, 3.32, 3.35], "Mg": [2.79]}, "next_atom_beyond_those_A": 3.49, "Voronoi_volume_A3": 20.2, "Bader_charge_e": -0.23}, "top": "A saddle that converged only to 0.22 eV/Å.", "top_over_the_lowest_form_eV": {"r²SCAN": 0.74}}, {"hop": 5, "between_forms": ["I", "one that isn't listed"], "atoms_that_move_A": [["Al", 2.48]], "Al_at_the_top": {"height_A": 0.5, "neighbours_A": {"Al": [2.6, 2.74, 2.78, 2.83, 2.87, 3.14, 3.26], "Mg": [2.81]}, "next_atom_beyond_those_A": 3.61, "Voronoi_volume_A3": 21.1}, "top_over_the_lowest_form_eV": {"r²SCAN": 0.75}}, {"hop": 6, "between_forms": ["H", "G"], "atoms_that_move_A": [["Al", 2.61]], "Al_at_the_top": {"height_A": 0.74, "neighbours_A": {"Al": [2.62, 2.7, 2.78, 2.8, 2.84, 2.98, 3.01, 3.09, 3.32]}, "next_atom_beyond_those_A": 3.45, "Voronoi_volume_A3": 20.2}, "top_over_its_two_ends_eV": {"r²SCAN": [0.27, 0.4]}, "top_over_the_lowest_form_eV": {"r²SCAN": 0.76}}, {"hop": 7, "between_forms": ["E", "I"], "atoms_that_move_A": [["Al", 3.24], ["Mg", 2.11]], "Mg_at_the_top": {"height_A": 0.3, "neighbours_A": {"Al": [2.76, 2.76, 2.82, 2.82, 2.84, 2.87, 2.88, 2.88, 2.94, 2.94, 3.22]}, "next_atom_beyond_those_A": 3.92, "Voronoi_volume_A3": 17.8}, "top_over_its_two_ends_eV": {"r²SCAN": [0.58, 0.27]}, "top_over_the_lowest_form_eV": {"r²SCAN": 0.77}}], "lowest_route_along_[1-10]": {"hops_in_a_repeat": 5, "repeat_A": {"[1-10]": 2.82, "[11-1]": 0.0}, "highest_hop": 3, "migration_barrier_eV": {"r²SCAN": 0.44, "PBEsol": 0.43, "RPBE": 0.38}}, "lowest_route_along_[11-1]": {"hops_in_a_repeat": 29, "repeat_A": {"[1-10]": 0.0, "[11-1]": 6.92}, "highest_hop": 7, "migration_barrier_eV": {"r²SCAN": 0.77, "PBEsol": 0.71, "RPBE": 0.67}}}, {"defect": "Mg as an interstitial, or on a site beside an interstitial Al atom", "searched": {"PET-MAD": {"starts": 175, "forms": 48, "paths": 862}, "r²SCAN": {"forms": 11, "paths": 9, "further_tops_looked_at": 26}}, "forms": [{"form": "A", "Mg": {"height_A": 1.02, "neighbours_A": {"Al": [2.87, 2.88, 2.9, 2.91, 2.94, 2.95, 2.95, 2.96, 3.0, 3.04, 3.09, 3.12]}, "next_atom_beyond_those_A": 3.68, "Voronoi_volume_A3": 19.0, "from_the_nearest_Al_site_A": 0.2}, "Al_atom_farthest_off_a_site": {"height_A": 0.61, "neighbours_A": {"Al": [2.45, 2.51, 2.58, 2.71, 2.73, 2.73, 2.75, 2.76]}, "next_atom_beyond_those_A": 3.04, "Voronoi_volume_A3": 15.4, "from_the_nearest_Al_site_A": 1.84}, "Mg_to_that_A": 3.04, "host_atoms_well_off_their_sites": 1, "over_the_lowest_form_eV": {"r²SCAN": 0.0}}, {"form": "B", "Mg": {"height_A": 0.56, "neighbours_A": {"Al": [2.85, 2.88, 2.9, 2.92, 2.94, 2.95, 2.96, 2.98, 2.98, 3.01, 3.07, 3.15]}, "next_atom_beyond_those_A": 3.9, "Voronoi_volume_A3": 19.0, "from_the_nearest_Al_site_A": 0.11}, "Al_atom_farthest_off_a_site": {"height_A": 0.59, "neighbours_A": {"Al": [2.48, 2.49, 2.63, 2.65, 2.69, 2.73, 2.78, 2.93], "Mg": [2.85]}, "next_atom_beyond_those_A": 3.38, "Voronoi_volume_A3": 15.5, "from_the_nearest_Al_site_A": 1.87}, "Mg_to_that_A": 2.85, "host_atoms_well_off_their_sites": 1, "over_the_lowest_form_eV": {"r²SCAN": 0.06}}, {"form": "C", "Mg": {"height_A": 1.85, "neighbours_A": {"Al": [2.83, 2.85, 2.85, 2.87, 2.88, 2.91, 2.92, 3.0, 3.26, 3.28, 3.32, 3.42, 3.46]}, "next_atom_beyond_those_A": 3.77, "Voronoi_volume_A3": 19.6, "from_the_nearest_Al_site_A": 0.38}, "Al_atom_farthest_off_a_site": {"height_A": 0.61, "neighbours_A": {"Al": [2.46, 2.49, 2.63, 2.66, 2.67, 2.71, 2.77, 2.8, 2.98]}, "next_atom_beyond_those_A": 3.3, "Voronoi_volume_A3": 15.3, "from_the_nearest_Al_site_A": 1.87}, "Mg_to_that_A": 4.12, "host_atoms_well_off_their_sites": 1, "over_the_lowest_form_eV": {"r²SCAN": 0.09}}, {"form": "D", "Mg": {"height_A": 2.33, "neighbours_A": {"Al": [2.72, 2.77, 2.8, 2.83, 2.86, 2.89, 2.89, 2.94, 2.97, 2.97, 3.04, 3.3]}, "next_atom_beyond_those_A": 3.96, "Voronoi_volume_A3": 17.7, "from_the_nearest_Al_site_A": 0.14}, "Al_atom_farthest_off_a_site": {"height_A": 0.5, "neighbours_A": {"Al": [2.46, 2.48, 2.6, 2.66, 2.78, 2.78, 2.82, 2.98], "Mg": [2.72]}, "next_atom_beyond_those_A": 3.49, "Voronoi_volume_A3": 15.6, "from_the_nearest_Al_site_A": 1.87}, "Mg_to_that_A": 2.72, "host_atoms_well_off_their_sites": 1, "over_the_lowest_form_eV": {"r²SCAN": 0.36}}, {"form": "E", "Mg": {"height_A": 0.41, "neighbours_A": {"Al": [2.52, 2.57, 2.69, 2.69, 2.75, 2.86, 2.87, 2.93, 2.95, 3.08]}, "next_atom_beyond_those_A": 3.68, "Voronoi_volume_A3": 16.7, "from_the_nearest_Al_site_A": 1.81}, "host_atoms_well_off_their_sites": 2, "over_the_lowest_form_eV": {"r²SCAN": 0.9}}], "lowest_form_over_the_lowest_state_of_Mg_here_eV": {"r²SCAN": 0.81, "PBEsol": 0.71, "RPBE": 0.64}, "main_hops": [{"hop": 1, "between_forms": ["D", "D"], "atoms_that_move_A": [["Mg", 2.88], ["Al", 2.76], ["Al", 2.76]], "Mg_at_the_top": {"height_A": 2.07, "neighbours_A": {"Al": [2.7, 2.71, 2.72, 2.73, 2.85]}, "next_atom_beyond_those_A": 3.24, "Voronoi_volume_A3": 20.1}, "top_over_its_two_ends_eV": {"r²SCAN": [0.45, 0.45]}, "top_over_the_lowest_form_eV": {"r²SCAN": 0.81}}, {"hop": 2, "between_forms": ["one that isn't listed", "one that isn't listed"], "atoms_that_move_A": [["Al", 2.12], ["Mg", 1.81], ["Al", 0.9]], "Mg_at_the_top": {"height_A": 0.53, "neighbours_A": {"Al": [2.49, 2.64, 2.66, 2.73, 2.83, 2.86, 2.92, 2.95, 3.11]}, "next_atom_beyond_those_A": 3.3, "Voronoi_volume_A3": 17.3}, "top_over_the_lowest_form_eV": {"r²SCAN": 0.94}}, {"hop": 3, "between_forms": ["one that isn't listed", "one that isn't listed"], "atoms_that_move_A": [["Al", 2.96], ["Mg", 2.68], ["Al", 2.3]], "Mg_at_the_top": {"height_A": 0.35, "neighbours_A": {"Al": [2.55, 2.62, 2.63, 2.75, 2.8, 2.83, 2.89, 3.13, 3.14]}, "next_atom_beyond_those_A": 3.33, "Voronoi_volume_A3": 17.7}, "top_over_the_lowest_form_eV": {"r²SCAN": 0.96}}, {"hop": 4, "between_forms": ["B", "E"], "atoms_that_move_A": [["Al", 2.66], ["Mg", 2.55], ["Al", 1.05], ["Al", 1.04]], "Mg_at_the_top": {"height_A": 0.12, "neighbours_A": {"Al": [2.55, 2.64, 2.66, 2.76, 2.81, 2.86, 2.95, 3.08]}, "next_atom_beyond_those_A": 3.29, "Voronoi_volume_A3": 18.0}, "top_over_its_two_ends_eV": {"r²SCAN": [0.9, 0.07]}, "top_over_the_lowest_form_eV": {"r²SCAN": 0.97}}, {"hop": 5, "between_forms": ["one that isn't listed", "one that isn't listed"], "atoms_that_move_A": [["Al", 2.32], ["Mg", 2.18], ["Al", 1.06]], "Mg_at_the_top": {"height_A": 0.78, "neighbours_A": {"Al": [2.5, 2.63, 2.68, 2.8, 2.84, 2.86, 2.9, 2.95]}, "next_atom_beyond_those_A": 3.33, "Voronoi_volume_A3": 17.8}, "top_over_the_lowest_form_eV": {"r²SCAN": 0.98}}], "lowest_route_along_[1-10]": {"hops_in_a_repeat": 4, "repeat_A": {"[1-10]": 2.83, "[11-1]": 0.0}, "highest_hop": 1, "migration_barrier_eV": {"r²SCAN": 0.81, "PBEsol": 0.72, "RPBE": 0.68}}, "lowest_route_along_[11-1]": {"hops_in_a_repeat": 6, "repeat_A": {"[1-10]": 2.82, "[11-1]": 6.92}, "highest_hop": 5, "migration_barrier_eV": {"r²SCAN": 0.98, "PBEsol": 0.88, "RPBE": 0.87}}}], "result": {"in the perfect crystal": {"carried_in_r²SCAN_by": "Mg in place of Al, with one Al vacancy", "activation_energy_eV": {"r²SCAN": 1.44, "PBEsol": 1.33, "RPBE": 1.18}}, "along [1-10]": {"carried_in_r²SCAN_by": "Mg in place of Al, with one Al vacancy", "activation_energy_eV": {"r²SCAN": 0.94, "PBEsol": 0.97, "RPBE": 0.84}}, "along [11-1]": {"carried_in_r²SCAN_by": "Mg in place of Al, with one Al vacancy", "activation_energy_eV": {"r²SCAN": 1.27, "PBEsol": 1.25, "RPBE": 1.12}}, "segregation_energy_eV_negative_if_bound": {"r²SCAN": -0.23, "PBEsol": -0.2, "RPBE": -0.2}, "easiest_top_over_the_lowest_state_in_the_perfect_crystal_eV": {"r²SCAN": 0.71, "PBEsol": 0.77, "RPBE": 0.63}, "easiest_direction_less_the_perfect_crystal_eV": {"r²SCAN": -0.5, "PBEsol": -0.36, "RPBE": -0.34}, "agreement": "The methods agree on the sign. In r²SCAN, PBEsol and RPBE the activation energy is lower along the boundary. They span 0.16 eV, or 32% of the largest.", "with_the_segregation_energy_counted": {"about": "That difference plus the segregation energy is the change in the activation energy of the flux of Mg, while it's dilute and in equilibrium with the perfect crystal. A strongly bound one soon fills its sites, and then gains less.", "easiest_direction_less_the_perfect_crystal_eV": {"r²SCAN": -0.74, "PBEsol": -0.56, "RPBE": -0.55}, "agreement": "The methods agree on the sign. In r²SCAN, PBEsol and RPBE that flux has a lower activation energy along the boundary. They span 0.19 eV, or 26% of the largest."}, "log10_rates": {"about": "The common logarithm of (kT/h) exp(−E/kT), per second, with that activation energy as E. The prefactor is assumed, and entropies and correlation are left out, so it may be off by a few powers of ten.", "at_100_C": {"easiest direction": {"r²SCAN": 0.2, "PBEsol": -0.2, "RPBE": 1.5, "spread": 1.7}, "perfect crystal": {"r²SCAN": -6.6, "PBEsol": -5.1, "RPBE": -3.0, "spread": 3.6}}, "at_400_C": {"easiest direction": {"r²SCAN": 6.1, "PBEsol": 5.9, "RPBE": 6.9, "spread": 1.0}, "perfect crystal": {"r²SCAN": 2.4, "PBEsol": 3.2, "RPBE": 4.3, "spread": 1.9}}}}, "structures": {"of": "Mg in place of Al, with one Al vacancy, at the boundary, relaxed in r²SCAN", "cell_A": [[5.6493, 6.9189, 0.0], [-5.6493, 6.9189, 0.0], [0.0, 0.0, 26.7754]], "boundary_at_z_A": 13.39, "symbols": "Al Al Al Al Al Al Al Al Al Al Al Al Al Al Al Al Al Al Al Al Al Al Al Al Al Al Al Al Al Al Al Al Al Al Al Al Al Al Al Al Al Al Al Al Al Al Al Al Al Al Al Al Al Al Al Al Al Al Al Al Al Al Al Al Al Al Al Al Al Al Al Al Al Al Al Al Al Al Al Al Al Al Al Al Al Al Al Al Al Al Al Al Al Al Al Al Al Al Al Al Al Al Al Al Al Al Al Al Al Al Al Al Al Al Al Al Al Al Al Al Al Al Al Al Al Al Mg", "lowest_form_A": [[-0.71, 11.77, 0.65], [-2.12, 9.58, 1.68], [-2.12, 13.43, 25.64], [-0.71, 8.85, 26.27], [2.12, 4.85, 0.65], [0.71, 2.66, 1.68], [0.71, 6.51, 25.64], [2.12, 1.93, 26.27], [2.12, 11.77, 0.65], [0.71, 9.58, 1.68], [0.71, 13.43, 25.64], [2.12, 8.85, 26.27], [4.94, 11.77, 0.65], [3.53, 9.58, 1.68], [3.53, 13.43, 25.64], [4.94, 8.85, 26.27], [-0.71, 7.24, 2.2], [-2.12, 11.91, 3.14], [-0.7, 9.59, 4.04], [-2.12, 7.28, 4.74], [-0.71, 11.9, 5.59], [-2.13, 9.58, 6.44], [-0.71, 7.28, 7.23], [-2.13, 11.89, 8.04], [-0.71, 9.58, 8.87], [-2.13, 7.26, 9.7], [-0.72, 11.88, 10.46], [-2.14, 9.54, 11.28], [-0.72, 7.3, 12.23], [-2.14, 11.78, 12.83], [-2.14, 8.96, 14.03], [-0.74, 11.18, 15.07], [-0.74, 8.83, 16.52], [-2.14, 11.16, 17.43], [-0.74, 13.46, 18.12], [-2.13, 8.85, 18.99], [-0.71, 11.16, 19.84], [-2.12, 13.46, 20.64], [-0.71, 8.84, 21.43], [-2.12, 11.15, 22.28], [-0.7, 13.46, 23.11], [-2.12, 8.84, 23.87], [-0.7, 11.15, 24.71], [2.12, 0.32, 2.2], [0.71, 4.99, 3.14], [2.12, 2.67, 4.04], [0.7, 0.36, 4.74], [2.11, 4.98, 5.59], [0.7, 2.66, 6.44], [2.11, 0.36, 7.23], [0.69, 4.97, 8.04], [2.1, 2.66, 8.87], [0.69, 0.35, 9.71], [2.1, 4.97, 10.46], [0.68, 2.65, 11.33], [2.09, 0.38, 12.23], [0.69, 4.96, 12.88], [0.61, 2.0, 14.06], [2.12, 4.26, 15.07], [0.65, 6.54, 15.63], [2.11, 1.91, 16.52], [0.68, 4.23, 17.43], [2.11, 6.54, 18.12], [0.69, 1.92, 18.99], [2.1, 4.23, 19.84], [0.71, 6.54, 20.62], [2.11, 1.92, 21.43], [0.7, 4.24, 22.28], [2.12, 6.54, 23.11], [0.71, 1.92, 23.86], [2.12, 4.23, 24.7], [2.12, 7.24, 2.19], [0.7, 11.91, 3.14], [2.12, 9.59, 4.04], [0.7, 7.28, 4.74], [2.12, 11.9, 5.59], [0.7, 9.58, 6.44], [2.11, 7.28, 7.23], [0.7, 11.89, 8.04], [2.11, 9.58, 8.89], [0.69, 7.27, 9.71], [2.1, 11.88, 10.47], [0.7, 9.57, 11.33], [2.11, 7.29, 12.2], [0.68, 11.88, 12.89], [0.76, 8.92, 14.06], [2.12, 11.12, 15.04], [0.72, 13.46, 15.64], [2.11, 8.85, 16.55], [0.68, 11.15, 17.43], [2.1, 13.46, 18.16], [0.7, 8.83, 18.99], [2.11, 11.15, 19.85], [0.69, 13.46, 20.62], [2.11, 8.85, 21.44], [0.71, 11.15, 22.27], [2.12, 13.46, 23.12], [0.71, 8.84, 23.87], [2.12, 11.15, 24.71], [4.94, 7.24, 2.2], [3.53, 11.91, 3.14], [4.94, 9.59, 4.04], [3.53, 7.28, 4.74], [4.94, 11.9, 5.59], [3.53, 9.58, 6.45], [4.94, 7.28, 7.24], [3.52, 11.89, 8.04], [4.93, 9.58, 8.89], [3.51, 7.27, 9.7], [4.93, 11.88, 10.47], [3.52, 9.58, 11.36], [4.91, 7.28, 12.2], [3.51, 11.93, 12.88], [4.9, 11.1, 15.04], [3.51, 13.48, 15.59], [4.92, 8.84, 16.55], [3.51, 11.16, 17.42], [4.92, 13.46, 18.16], [3.52, 8.83, 19.0], [4.93, 11.15, 19.84], [3.52, 13.46, 20.64], [4.94, 8.85, 21.44], [3.53, 11.15, 22.28], [4.95, 13.46, 23.11], [3.53, 8.84, 23.87], [4.95, 11.15, 24.71], [-2.13, 13.88, 14.88]], "top_of_the_easiest_route_A": [[-0.71, 11.77, 0.65], [-2.12, 9.58, 1.68], [-2.12, 13.43, 25.64], [-0.71, 8.85, 26.27], [2.12, 4.85, 0.65], [0.71, 2.66, 1.68], [0.71, 6.51, 25.64], [2.12, 1.93, 26.27], [2.12, 11.77, 0.65], [0.71, 9.58, 1.68], [0.71, 13.43, 25.64], [2.12, 8.85, 26.27], [4.94, 11.77, 0.65], [3.53, 9.58, 1.68], [3.53, 13.43, 25.64], [4.94, 8.85, 26.27], [-0.71, 7.24, 2.21], [-2.12, 11.89, 3.14], [-0.72, 9.56, 4.04], [-2.13, 7.24, 4.76], [-0.73, 11.86, 5.6], [-2.15, 9.53, 6.45], [-0.74, 7.22, 7.25], [-2.15, 11.83, 8.05], [-0.74, 9.51, 8.88], [-2.16, 7.19, 9.74], [-0.74, 11.8, 10.46], [-2.19, 9.47, 11.3], [-0.74, 7.22, 12.29], [-2.17, 11.72, 12.84], [-2.14, 9.02, 14.04], [-0.72, 11.21, 15.09], [-0.73, 8.9, 16.54], [-2.13, 11.23, 17.44], [-0.73, 13.53, 18.09], [-2.14, 8.9, 18.99], [-0.71, 11.2, 19.84], [-2.12, 13.5, 20.64], [-0.71, 8.88, 21.43], [-2.11, 11.18, 22.28], [-0.7, 13.48, 23.11], [-2.12, 8.86, 23.86], [-0.7, 11.16, 24.7], [2.12, 0.32, 2.21], [0.7, 4.97, 3.14], [2.11, 2.64, 4.04], [0.7, 0.32, 4.76], [2.1, 4.94, 5.6], [0.68, 2.61, 6.45], [2.09, 0.3, 7.25], [0.67, 4.91, 8.04], [2.07, 2.59, 8.89], [0.67, 0.28, 9.72], [2.06, 4.88, 10.47], [0.64, 2.55, 11.4], [2.07, 0.31, 12.32], [0.66, 4.88, 12.87], [-1.16, 2.37, 13.71], [2.08, 4.27, 15.08], [0.69, 6.68, 15.67], [2.1, 1.97, 16.5], [0.71, 4.28, 17.47], [2.12, 6.6, 18.14], [0.69, 1.96, 18.99], [2.11, 4.28, 19.86], [0.7, 6.58, 20.63], [2.11, 1.96, 21.43], [0.71, 4.26, 22.28], [2.13, 6.56, 23.11], [0.71, 1.94, 23.86], [2.13, 4.24, 24.7], [2.11, 7.23, 2.21], [0.7, 11.89, 3.14], [2.12, 9.56, 4.04], [0.69, 7.24, 4.76], [2.1, 11.86, 5.6], [0.68, 9.53, 6.44], [2.09, 7.22, 7.24], [0.67, 11.83, 8.04], [2.07, 9.51, 8.86], [0.66, 7.2, 9.72], [2.06, 11.82, 10.46], [0.65, 9.49, 11.32], [2.09, 7.22, 12.26], [0.69, 11.78, 12.88], [0.76, 8.97, 14.05], [2.14, 11.17, 15.07], [0.73, 13.56, 15.54], [2.12, 8.91, 16.56], [0.69, 11.22, 17.44], [2.1, 13.52, 18.14], [0.7, 8.89, 19.0], [2.11, 11.2, 19.86], [0.7, 13.5, 20.62], [2.12, 8.88, 21.44], [0.71, 11.18, 22.28], [2.12, 13.48, 23.12], [0.71, 8.86, 23.87], [2.12, 11.16, 24.71], [4.94, 7.24, 2.21], [3.52, 11.89, 3.14], [4.94, 9.56, 4.04], [3.52, 7.24, 4.75], [4.92, 11.86, 5.6], [3.51, 9.53, 6.45], [4.91, 7.22, 7.25], [3.5, 11.82, 8.04], [4.91, 9.51, 8.9], [3.49, 7.19, 9.71], [4.9, 11.81, 10.46], [3.44, 9.5, 11.26], [4.91, 7.13, 12.2], [3.49, 11.81, 12.85], [4.95, 11.38, 15.17], [3.48, 13.59, 15.55], [4.95, 8.93, 16.46], [3.51, 11.21, 17.47], [4.92, 13.52, 18.16], [3.53, 8.88, 18.99], [4.94, 11.2, 19.86], [3.52, 13.5, 20.64], [4.94, 8.88, 21.44], [3.54, 11.18, 22.28], [4.95, 13.48, 23.11], [3.54, 8.86, 23.86], [4.96, 11.16, 24.71], [-2.15, 13.76, 15.02]]}, "notes_on_the_results": {"doubts": ["For Mg as an interstitial, or on a site beside an interstitial Al atom, at the boundary: its highest hop along [1-10] moves 3 atoms at once, by 8.4 Å in all, in a cell only 8.9 Å wide, so its barrier may depend on that width."]}, "run_times": ["search for forms and paths on the learned potential PET-MAD, 30 runs (107 to 129 atoms): 2 to 4,137 s each on 8 vCPUs (AMD EPYC, Intel Xeon).", "search for forms and paths on the learned potential PET-MAD, 2 runs (127 to 129 atoms): 2,173 to 2,526 s each on 16 vCPUs (AMD EPYC, Intel Xeon).", "r²SCAN relaxations of forms, paths and saddles in the DFT code, 61 runs (107 to 129 atoms): 21 to 1,288 s each on 8 vCPUs (AMD EPYC, AMD EPYC 9755, Intel Xeon).", "r²SCAN single point, with a search for lower electronic states, in the DFT code, 18 runs (107 to 129 atoms): 13 to 18 s each on one H100.", "PBEsol stresses of the perfect crystal, for its lattice, in the DFT code (1 atoms): 4 s on 16 vCPUs (AMD EPYC).", "PBEsol single point, with a search for lower electronic states, in the DFT code, 16 runs (107 to 129 atoms): 11 to 29 s each on one H100.", "RPBE stresses of the perfect crystal, for its lattice, in the DFT code (1 atoms): 4 s on 16 vCPUs (AMD EPYC).", "RPBE single point, with a search for lower electronic states, in the DFT code, 16 runs (107 to 129 atoms): 11 to 25 s each on one H100.", "r²SCAN single point, with a search for lower electronic states, in the DFT code, 17 runs (108 to 127 atoms): 56 to 181 s each on 16 vCPUs (AMD EPYC, AMD EPYC 9755, Intel Xeon, Intel Xeon 6975P-C).", "r²SCAN single point, with a search for lower electronic states, in the DFT code (128 atoms): 12 s on one H200.", "PBEsol single point, with a search for lower electronic states, in the DFT code (128 atoms): 16 s on one H200.", "RPBE single point, with a search for lower electronic states, in the DFT code (128 atoms): 12 s on one H200.", "r²SCAN single point, with a search for lower electronic states, in the DFT code (108 atoms): 95 s on 8 vCPUs (AMD EPYC).", "PBEsol single point, with a search for lower electronic states, in the DFT code (108 atoms): 39 s on 8 vCPUs (AMD EPYC).", "RPBE single point, with a search for lower electronic states, in the DFT code (108 atoms): 50 s on 8 vCPUs (AMD EPYC)."]}